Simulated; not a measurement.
{"formula": "Li3AtCl2", "space_group": "Imm2", "property": "Bader charges", "method": {"name": "r²SCAN, with Bader's analysis of the density", "program": "our DFT code", "known_error": "In our tests on over 100 crystals, our DFT code's and VASP's mean charges of an element differed by 0.01 e in the median, and by about 0.3 e at most, in perchlorates, where our DFT code's match a calculation with all the electrons."}, "notes": ["A Bader charge is not an oxidation state: in a salt it's usually smaller, and in an alloy it also counts how the atoms share the space.", "Our own script averages the atoms' charges, and gives any maximum of the density on a bond between two like atoms of a non-metal or metalloid to those atoms.", "The values leave out spin–orbit coupling.", "The remaining notes are on the crystal's structure and ground state.", "Nearly all the compounds of At from which the hull is built are copies of like elements' compounds, so a missing competing phase is likelier than usual.", "Spin–orbit coupling, left out unless a result names it, is strong in At. In our r²SCAN tests it raised four astatides' formation energies by 0.2 eV per At atom, lowered KAtF₄'s by as much, and narrowed the astatides' gaps by up to 0.9 eV.", "The gap in r²SCAN is typically 20 to 30% too narrow, by our tests.", "With spin–orbit coupling a gap in r²SCAN is usually too narrow, so it needn't be nearer the real one than the gap without."], "structure": {"cell": {"a": 4.221, "b": 12.636, "c": 5.607}, "sites": [["Li", "2a", 0, 0, 0], ["Li", "4d", 0, 0.3096, 0.1235], ["At", "2b", 0, 0.5, 0.8384], ["Cl", "4d", 0, 0.1743, 0.8309]], "relaxed_in": "r²SCAN", "starting_structure": "a guess, made by putting other elements into another crystal's structure, with its cell estimated from like compounds, by learned potentials and a fit to DFT's volumes"}, "values": {"mean_charges_e": {"Li": 0.9, "At": -0.84, "Cl": -0.93}, "mean_basin_volumes_Å3": {"Li": 4.0, "At": 59.4, "Cl": 39.1}}, "ground_state": {"method": "r²SCAN", "program": "our DFT code", "energy_above_hull_meV_per_atom": 30, "magnetic_order": "none"}, "run_times": {"this_property": ["Our DFT code, r²SCAN single point with Bader charges (6 atoms, 243 k-points): 15 s on 4 vCPUs (Intel Xeon)."]}}